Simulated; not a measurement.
{"formula": "Ra2CaC6O6N6", "space_group": "R-3", "property": "effective masses", "method": {"name": "r²SCAN without spin–orbit coupling or phonons, as the bare bands' conductivity masses, averaged over each edge's carriers at 300 K", "program": "The DFT code and BoltzTraP2 26.3.1"}, "notes": ["A carrier's mass is the harmonic mean over directions.", "The distance to the next band is the least at one k-point, among the states within 0.1 eV of the edge.", "Coordinates of k are in the reciprocal axes of the conventional cell.", "The remaining notes are on the crystal's structure and ground state.", "Nearly all the compounds of Ra from which the hull is built are copies of like elements' compounds, so a missing competing phase is likelier than usual.", "The gap in r²SCAN is typically 20 to 30% too narrow, by our tests."], "caution": "Some of these results are doubtful; see the notes after them.", "values": {"electron_mass_mₑ": 4.0, "electron_masses_by_direction_mₑ": {"in the ab plane": 3.8, "along c": 4.4}, "electron_density_of_states_mass_mₑ": 9.1, "effective_density_of_conduction_states_at_300_K_per_cm3": 6.9e+20, "conduction_bottom_at": "zone-boundary point k = (0, 0.5, 1)", "distance_to_the_next_conduction_band_eV": 0.0, "hole_mass_mₑ": 7.9, "hole_masses_by_direction_mₑ": {"in the ab plane": 5.6, "along c": 49}, "hole_density_of_states_mass_mₑ": 16, "effective_density_of_valence_states_at_300_K_per_cm3": 1.6e+21, "valence_top_at": "near k = (0.61, −0.32, 0.94)", "distance_to_the_next_valence_band_eV": 0.01}, "structure": {"cell": {"a": 7.19, "c": 18.039}, "sites": [["Ra", "6c", 0, 0, 0.2155], ["Ca", "3a", 0, 0, 0], ["C", "18f", 0.0512, 0.2046, 0.586], ["O", "18f", 0.0287, 0.7645, 0.0835], ["N", "18f", 0.0525, 0.2119, 0.413]], "relaxed_in": "r²SCAN", "starting_structure": "a guess, made by putting other elements into another crystal's structure, with its cell estimated from like compounds, by learned potentials and a fit to DFT's volumes"}, "ground_state": {"method": "r²SCAN", "program": "dft", "energy_above_hull_meV_per_atom": 0, "magnetic_order": "none"}, "notes_on_the_results": {"on_the_method": {"known_error": "We have no test on bands as narrow as its electrons' and holes', whose masses depend strongly on the functional, and whose real carriers often hop as small polarons."}}, "run_times": {"this_property": ["r²SCAN single point with band energies, 5 runs (21 atoms, 50 k-points): from 9 s (bands at 40 k-points) to 55 s (bands at 320 k-points) on 16 vCPUs, summing to 2.8 min.", "r²SCAN single point with band energies (21 atoms, 50 k-points, bands at 1 k-point): 18 s on 4 vCPUs (Intel Xeon).", "BoltzTraP2, band interpolation and Boltzmann transport (21 atoms, 12 bands, 559 irreducible k-points): 6 s on 4 vCPUs (Intel Xeon).", "Together these used 47 vCPU-minutes."]}}